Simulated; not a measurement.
{"material": "Fm-3m MgSe(100) on I-43d Th₃P₄(100)", "family": "junctions of semiconductors and insulators", "design": {"substrate": "Th3P4", "film": "MgSe", "fit": 1}, "method": "One abrupt interface between two stoichiometric slabs in vacuum, at 0 K, with the film strained to the substrate. Indices are on the axes of each space group's standard setting. Each crystal was relaxed beforehand in r²SCAN+rVV10 in VASP. The learned potential PET-MAD ranked its faces and endings, and with D3 chose the arrangement, and but for magnetic metals and some other magnets set the film's thinning and inner displacements and each slab's far face, which DFT holds as they are. r²SCAN+rVV10 in our DFT code (PAW, 480 eV, dipole correction) relaxed up to 6 Å on each side of the interface, and the same atoms of each slab alone, for up to three pairs of endings. The values are those of the pair with the highest work of separation less the cost of its two cuts, which is the potential's less what the bare slabs gain in DFT. Band edges are those of the unstrained bulk crystals in HSE06, plus any spin–orbit shift from r²SCAN in VASP, lined up by the atoms' potentials in each slab's middle, and followed to the interface along any field there.", "check_against_measurements": {"summary": "The valence offsets were compared with published measurements on 103 pairs, whatever face was measured, and the conduction offsets on 40, many of them derived from measured gaps. They were 0.91 and 0.93 eV off (root mean square). Half of the valence offsets were within 0.38 eV, but 19 missed by over 1 eV, and the worst by 3.9 eV. Sorted afterwards, those with a face that is said to be made neutral by a partly filled plane, or with a warning of a field, did no better than predicting no change, and those with a gap of over 6 eV were about 1.2 eV off. The work and the dipole are unchecked. About a fifth of the library was added after this comparison: most of its magnets, ordered alloys and semimetals, every crystal of over 24 atoms, and those with Pr, Nd or a noble gas.", "properties": {"valence offset": {"bar": "missed, with a mean error in a change of 0.92 eV, against a bar of 0.35 and 1.76 for predicting no change", "least_change_taken_as_resolved": "0.95 eV"}, "conduction offset": {"bar": "missed, with a mean error in a change of 0.70 eV, against a bar of 0.35 and 1.42 for predicting no change", "least_change_taken_as_resolved": "0.95 eV"}}}, "known_limit": "Our DFT code often warns that a k-mesh, which is shifted off Γ, lacks the crystal's symmetry. For 107 bulk crystals with that warning, the HSE06 gaps were within 0.1 eV of VASP's. Its effect on the slabs is untested.", "warnings": ["Nothing tests how far the two crystals would react in time, or whether this interface could be grown. Other faces, endings or oxygen contents can give very different values."], "caution": "Some of these results are doubtful; see the notes after them.", "substrate": {"formula": "Th3P4", "space_group": "I-43d", "lattice_lengths_A": [8.649, 8.649, 8.649], "face": "(100)", "cells_in_the_ending": 1, "outer_planes_before_relaxing": "Th, P₂ at 0.7 Å, Th at 1.1 Å, P₂ at 1.5 Å (the cut goes through a plane of Th₂, and leaves it partly filled, with Th)", "on_the_relaxed_bare_face": "each element's outermost atom lies at a depth of 0.0 Å for Th and 0.2 Å for P", "hse06_gap_eV": 0.55, "r2scan_rvv10_gap_without_spin_orbit_coupling_eV": 0.49, "spin_orbit_coupling_included": true, "bare_ionisation_energy_eV": 3.92, "bare_electron_affinity_eV": 3.38}, "film": {"formula": "MgSe", "space_group": "Fm-3m", "lattice_lengths_A": [5.451, 5.451, 5.451], "face": "(100)", "cells_in_the_ending": 1, "outer_planes_before_relaxing": "MgSe, MgSe at 2.7 Å", "on_the_relaxed_bare_face": "each element's outermost atom lies at a depth of 0.0 Å for Se and 0.2 Å for Mg", "note": "The lattice lengths are the unstrained crystal's, and the bare levels the strained film's.", "hse06_gap_eV": 2.54, "r2scan_rvv10_gap_without_spin_orbit_coupling_eV": 2.47, "spin_orbit_coupling_included": true, "bare_ionisation_energy_eV": 5.5, "bare_electron_affinity_eV": 2.96}, "fit": "5 cells of MgSe(100) on 1 of Th₃P₄(100), with [031] along [001], in 74.8 Å² and 147 atoms; the film is strained by +0.4% and +0.4% in the plane and +0.0% along its normal", "values": {"valence_offset_eV": -1.29, "conduction_offset_eV": 0.7, "work_of_separation_J_per_m2": 0.95, "shortest_distance_across_A": 2.57, "interface_dipole_eV": 0.28, "alignment": "straddling (type I), with the lower conduction edge in Th₃P₄ and the higher valence edge in Th₃P₄"}, "standard_errors": {}, "definitions": {"valence_offset_eV": "The film's valence edge less the substrate's.", "conduction_offset_eV": "The film's conduction edge less the substrate's.", "work_of_separation_J_per_m2": "The energy to part the interface into two relaxed slabs, with the film still strained.", "shortest_distance_across_A": "The shortest distance between an atom of the substrate and one of the film.", "interface_dipole_eV": "How far joining raises the film's levels against the substrate's, from where a common vacuum level puts them."}, "search": ["the learned potential PET-MAD, with D3's dispersion, relaxed 32 placings, and has a work of separation of 1.10 J/m² for this one", "Th₃P₄ ends, before relaxing and in one cell of its face, in Th, P₂ at 0.7 Å, Th at 1.1 Å, P₂ at 1.5 Å (the cut goes through a plane of Th₂, and leaves it partly filled, with Th)", "MgSe ends, before relaxing and in one cell of its face, in MgSe, MgSe at 2.7 Å"], "other_endings": [], "bonding": "shortest distance across 2.57 Å (Mg–P, the film's atom first); contacts within 1.17 times their covalent radii and 0.7 Å of both atoms' shortest: Mg–P 4.0 per nm² at 2.57–2.59 Å, Se–Th 5.3 per nm² at 2.81–3.34 Å", "structure": {"cell_A": [[8.649, 0.0, 0.0], [0.0, 8.649, 0.0], [0.0, 0.0, 56.0]], "symbols": "Th P P Th P P Th Th P P Th P P Th Th P P Th P P Th Th P P Th P P Th Th P P Th P P Th Th P P Th P P Th Th P P Th P P Th Th P P Th P P Th Th P P Th P P Th Th P P Th P P Th Th P P Th P P Th Mg Se Mg Se Mg Se Mg Se Mg Se Mg Se Mg Se Mg Se Mg Se Mg Se Mg Se Mg Se Mg Se Mg Se Mg Se Mg Se Mg Se Mg Se Mg Se Mg Se Mg Se Mg Se Mg Se Mg Se Mg Se Mg Se Mg Se Mg Se Mg Se Mg Se Mg Se Mg Se Mg Se Mg Se Mg Se", "substrate_atoms": 77, "positions_from_the_learned_potential_A": [[4.01, 1.07, 7.11], [1.47, 1.74, 7.47], [3.3, 7.07, 7.28], [2.15, 4.5, 8.08], [8.04, 4.97, 8.35], [4.91, 3.61, 8.19], [7.56, 2.2, 8.98], [5.56, 6.39, 8.94], [7.95, 8.01, 9.6], [4.98, 0.6, 9.65], [2.08, 8.62, 9.99], [1.49, 2.85, 10.49], [2.86, 5.87, 10.47], [8.64, 5.42, 11.14], [4.31, 3.22, 11.12], [5.81, 5.82, 11.76], [7.16, 2.82, 11.75], [6.49, 8.65, 12.17], [3.65, 0.68, 12.59], [0.68, 7.97, 12.59], [3.24, 6.49, 13.27], [1.08, 2.16, 13.27], [3.65, 3.65, 13.95], [0.68, 5.0, 13.95], [6.49, 4.32, 14.35], [5.81, 7.17, 14.75], [7.17, 1.48, 14.75], [4.32, 1.08, 15.43], [0.0, 7.57, 15.43], [1.48, 1.48, 16.11], [2.84, 7.17, 16.11], [2.16, 4.32, 16.51], [7.97, 5.0, 16.92], [5.0, 3.65, 16.92], [7.57, 2.16, 17.59], [5.41, 6.49, 17.59], [7.97, 7.97, 18.27], [5.0, 0.68, 18.27], [2.16, 0.0, 18.68], [1.48, 2.84, 19.08], [2.84, 5.81, 19.08], [0.0, 5.41, 19.76], [4.32, 3.24, 19.76], [5.81, 5.81, 20.44], [7.17, 2.84, 20.44], [6.49, 0.0, 20.84], [3.65, 0.68, 21.24], [0.68, 7.97, 21.24], [3.24, 6.49, 21.92], [1.08, 2.16, 21.92], [3.65, 3.65, 22.6], [0.68, 5.0, 22.6], [6.49, 4.32, 23.0], [5.81, 7.17, 23.4], [7.17, 1.48, 23.4], [4.32, 1.08, 24.08], [0.0, 7.57, 24.08], [1.48, 1.48, 24.76], [2.84, 7.17, 24.76], [2.17, 4.35, 25.15], [7.99, 5.0, 25.64], [4.98, 3.65, 25.64], [7.59, 2.15, 26.22], [5.4, 6.46, 26.24], [7.96, 7.96, 26.87], [4.97, 0.7, 26.84], [2.21, 8.55, 27.33], [1.57, 2.88, 27.6], [2.81, 5.8, 27.76], [8.65, 5.37, 28.5], [4.36, 3.4, 28.48], [5.82, 5.87, 29.16], [7.12, 2.7, 29.07], [6.29, 8.62, 29.31], [3.62, 0.93, 29.81], [0.46, 7.94, 29.74], [1.0, 1.93, 30.11], [7.39, 2.5, 48.68], [4.79, 3.36, 48.89], [4.79, 3.37, 46.16], [7.38, 2.5, 46.05], [7.38, 2.5, 43.37], [4.79, 3.37, 43.37], [4.79, 3.37, 40.64], [7.38, 2.5, 40.64], [7.38, 2.5, 37.92], [4.79, 3.37, 37.92], [4.79, 3.41, 35.21], [7.35, 2.54, 35.12], [5.44, 5.98, 31.86], [4.7, 3.47, 32.17], [0.47, 7.69, 48.68], [6.52, 8.55, 48.89], [6.52, 8.56, 46.16], [0.46, 7.69, 46.05], [0.46, 7.69, 43.37], [6.52, 8.56, 43.37], [6.52, 8.56, 40.64], [0.46, 7.69, 40.64], [0.46, 7.69, 37.92], [6.52, 8.56, 37.92], [6.51, 8.5, 35.19], [0.42, 7.62, 35.08], [7.17, 2.64, 32.51], [6.52, 8.54, 32.33], [3.93, 0.77, 48.68], [1.33, 1.63, 48.89], [1.33, 1.64, 46.16], [3.92, 0.77, 46.05], [3.92, 0.77, 43.37], [1.33, 1.64, 43.37], [1.33, 1.64, 40.64], [3.92, 0.77, 40.64], [3.92, 0.77, 37.92], [1.33, 1.64, 37.92], [1.35, 1.59, 35.36], [3.98, 0.81, 35.14], [2.29, 4.36, 32.74], [1.31, 1.62, 32.84], [5.66, 5.96, 48.68], [3.06, 6.82, 48.89], [3.06, 6.83, 46.16], [5.65, 5.96, 46.05], [5.65, 5.96, 43.37], [3.06, 6.83, 43.37], [3.06, 6.83, 40.64], [5.65, 5.96, 40.64], [5.65, 5.96, 37.92], [3.06, 6.83, 37.92], [3.12, 6.85, 35.17], [5.71, 5.93, 35.04], [3.86, 0.73, 32.39], [3.06, 6.83, 32.49], [2.2, 4.23, 48.68], [8.25, 5.09, 48.89], [8.25, 5.1, 46.16], [2.19, 4.23, 46.05], [2.19, 4.23, 43.37], [8.25, 5.1, 43.37], [8.25, 5.1, 40.64], [2.19, 4.23, 40.64], [2.19, 4.23, 37.92], [8.25, 5.1, 37.92], [8.21, 5.11, 35.35], [2.16, 4.24, 35.26], [0.55, 7.59, 32.3], [8.6, 4.75, 31.6]], "relaxed_positions_A": [[4.01, 1.07, 7.11], [1.47, 1.74, 7.47], [3.3, 7.07, 7.28], [2.15, 4.5, 8.08], [8.04, 4.97, 8.35], [4.91, 3.61, 8.19], [7.56, 2.2, 8.98], [5.56, 6.39, 8.94], [7.95, 8.01, 9.6], [4.98, 0.6, 9.65], [2.08, 8.62, 9.99], [1.49, 2.85, 10.49], [2.86, 5.87, 10.47], [8.64, 5.42, 11.14], [4.31, 3.22, 11.12], [5.81, 5.82, 11.76], [7.16, 2.82, 11.75], [6.49, 8.65, 12.17], [3.65, 0.68, 12.59], [0.68, 7.97, 12.59], [3.24, 6.49, 13.27], [1.08, 2.16, 13.27], [3.65, 3.65, 13.95], [0.68, 5.0, 13.95], [6.49, 4.32, 14.35], [5.81, 7.17, 14.75], [7.17, 1.48, 14.75], [4.32, 1.08, 15.43], [0.0, 7.57, 15.43], [1.48, 1.48, 16.11], [2.84, 7.17, 16.11], [2.16, 4.32, 16.51], [7.97, 5.0, 16.92], [5.0, 3.65, 16.92], [7.57, 2.16, 17.59], [5.41, 6.49, 17.59], [7.97, 7.97, 18.27], [5.0, 0.68, 18.27], [2.16, 0.0, 18.68], [1.48, 2.84, 19.08], [2.84, 5.81, 19.08], [0.0, 5.41, 19.76], [4.32, 3.24, 19.76], [5.81, 5.81, 20.44], [7.17, 2.84, 20.44], [6.49, 0.0, 20.84], [3.65, 0.68, 21.24], [0.68, 7.97, 21.24], [3.24, 6.49, 21.92], [1.08, 2.16, 21.92], [3.65, 3.65, 22.6], [0.68, 5.0, 22.6], [6.49, 4.32, 23.0], [5.81, 7.17, 23.4], [7.17, 1.48, 23.4], [4.32, 1.08, 24.08], [0.0, 7.57, 24.08], [1.48, 1.48, 24.76], [2.84, 7.17, 24.76], [2.15, 4.34, 25.14], [7.97, 5.02, 25.62], [5.01, 3.63, 25.58], [7.59, 2.15, 26.24], [5.4, 6.48, 26.24], [7.95, 7.95, 26.9], [4.97, 0.71, 26.86], [2.2, 8.57, 27.33], [1.54, 2.9, 27.61], [2.82, 5.79, 27.73], [8.66, 5.41, 28.49], [4.35, 3.38, 28.4], [5.81, 5.87, 29.15], [7.13, 2.73, 29.12], [6.31, 8.65, 29.32], [3.62, 1.0, 29.87], [0.48, 7.97, 29.78], [0.99, 1.98, 30.17], [7.41, 2.49, 48.82], [4.81, 3.35, 49.03], [4.81, 3.36, 46.3], [7.4, 2.49, 46.19], [7.4, 2.49, 43.51], [4.81, 3.36, 43.51], [4.81, 3.36, 40.78], [7.4, 2.49, 40.78], [7.4, 2.49, 38.06], [4.81, 3.36, 38.06], [4.8, 3.41, 35.27], [7.38, 2.52, 35.29], [5.41, 5.91, 31.7], [4.77, 3.45, 32.49], [0.49, 7.68, 48.82], [6.54, 8.54, 49.03], [6.54, 8.55, 46.3], [0.48, 7.68, 46.19], [0.48, 7.68, 43.51], [6.54, 8.55, 43.51], [6.54, 8.55, 40.78], [0.48, 7.68, 40.78], [0.48, 7.68, 38.06], [6.54, 8.55, 38.06], [6.52, 8.48, 35.25], [0.45, 7.61, 35.23], [7.22, 2.56, 32.66], [6.53, 8.5, 32.42], [3.95, 0.76, 48.82], [1.35, 1.62, 49.03], [1.35, 1.63, 46.3], [3.94, 0.76, 46.19], [3.94, 0.76, 43.51], [1.35, 1.63, 43.51], [1.35, 1.63, 40.78], [3.94, 0.76, 40.78], [3.94, 0.76, 38.06], [1.35, 1.63, 38.06], [1.36, 1.58, 35.46], [3.99, 0.8, 35.3], [2.3, 4.32, 32.85], [1.34, 1.6, 32.93], [5.68, 5.95, 48.82], [3.08, 6.81, 49.03], [3.08, 6.82, 46.3], [5.67, 5.95, 46.19], [5.67, 5.95, 43.51], [3.08, 6.82, 43.51], [3.08, 6.82, 40.78], [5.67, 5.95, 40.78], [5.67, 5.95, 38.06], [3.08, 6.82, 38.06], [3.14, 6.85, 35.26], [5.71, 5.94, 35.34], [3.9, 0.73, 32.43], [3.11, 6.8, 32.6], [2.22, 4.22, 48.82], [8.27, 5.08, 49.03], [8.27, 5.09, 46.3], [2.21, 4.22, 46.19], [2.21, 4.22, 43.51], [8.27, 5.09, 43.51], [8.27, 5.09, 40.78], [2.21, 4.22, 40.78], [2.21, 4.22, 38.06], [8.27, 5.09, 38.06], [8.22, 5.11, 35.45], [2.16, 4.24, 35.4], [0.58, 7.57, 32.32], [8.61, 4.74, 31.74]], "largest_force_eV_per_A": 0.032}, "notes_on_the_results": {"warnings": ["Th₃P₄'s bare levels, and so the dipole, are those of its partly filled plane, and may be far from a real surface's. So may the line-up, where the crystals hardly bond."]}, "run_times": ["structure search with the learned potential PET-MAD and D3 (147 atoms): 160 s on 16 vCPUs (Intel Xeon).", "r²SCAN+rVV10 potentials and edges of a bulk crystal in our DFT code, 2 runs (2 to 14 atoms): 5 to 12 s each on 16 vCPUs (AMD EPYC).", "HSE06 band edges of a bulk crystal in our DFT code, 2 runs (2 to 14 atoms): 6 to 38 s each on 16 vCPUs (AMD EPYC).", "r²SCAN+rVV10 relaxation of a slab in our DFT code, 3 runs (70 to 147 atoms): 48 to 774 s each on 16 vCPUs (Intel Xeon).", "r²SCAN+rVV10 single point of a slab in our DFT code, 3 runs (70 to 147 atoms): 62 to 521 s each on 16 vCPUs (Intel Xeon)."]}